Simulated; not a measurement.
{"title": "Diffusion of I through CsCl-type RuSi, as an interstitial", "series": ["I in silicides, between the sites", "Light impurities in CsCl-type RuSi, between the sites"], "method": "Plane-wave PAW DFT in VASP 6.6.1, in a neutral periodic cell of the ideal crystal, of fixed size, with no spin–orbit coupling. The supercells have no spin, though PBEsol tested the guest's main structures for a moment. The learned potentials PET-OMat-S 1.0 and PET-MAD-S 1.6 proposed structures and shaped the optimiser's steps, and give none of the values. r²SCAN relaxed them with quicker settings: a coarse 2×2×2 k-mesh, a smearing of 0.2 eV, a cutoff of 400 eV, and softer PAW datasets, some with fewer semicore shells. Those also gave the guest's force constants, by central differences with the host held still. Its final energies are single points at 500 eV, with the recommended or harder datasets, on a 5×5×5 mesh in the coarse mesh's density (Harris's energy), extrapolated from a smearing of 0.1 eV to none. For those each structure was given any symmetry that it had within 0.1 Å, and stretched to those datasets' lattice, which was relaxed at 800 eV. r²SCAN+rVV10, PBEsol and RPBE gave single points at those structures on the coarse mesh, stretched to each one's own lattice (for r²SCAN+rVV10 only to first order, by the pressure), and take r²SCAN's correction for the mesh and its force constants. Each relaxed its own gases and elements.", "search": "Between them the potentials found 19 forms and tried 97 paths. r²SCAN's runs on those that could matter numbered 24 for single points, 3 for relaxations and 2 for searches for saddles. Each new saddle that converged was followed down to its ends. Twenty random cases were searched again, harder and from another seed but with the same potentials. They gave no path that was over 0.02 eV (1%) lower. The guest may push out a host atom that stays near, but the crystal has no other defect. In a real film, grain boundaries are often much faster than the lattice.", "definitions": "A migration barrier is the highest saddle of the lowest path found on which the guest can travel without end in those directions, over its lowest form. Directions are on the conventional cell's three axes. The diffusivity is a lone interstitial's, from harmonic transition-state theory for each hop found, summed over the crystal's network of them. It counts only the guest's own vibrations, and leaves out the host's, tunnelling, recrossing, expansion, melting and changes of phase. The theory fails where a barrier is under a few kT, and an error of 0.1 eV is 0.75 decades at 400 °C. The activation energy and D₀ are those of the tangent to ln D against 1/kT. The permeability is the interstitials' steady flux times a film's thickness, with 1 bar of each named gas on one side and no guest on the other. It assumes a dilute solution, surfaces in equilibrium with the gases, and that no compound of the guest forms, so under a reactive gas it's only a coefficient, to be scaled down to the guest's real activity. A relaxation volume is the defect's swelling of the crystal at a fixed shape: the rise in the cell's pressure times its volume, over the bulk modulus for an even scaling of the perfect crystal. A free crystal's can differ much where the crystal is anisotropic or its atoms shift under pressure, and a small one even in sign. The strain energy is roughly what the even swelling would release, and hasn't been taken off.", "known_errors": "We found no sound measurement for this sort of guest and host, so these values are unchecked. In tests, a still finer mesh moved barriers by up to 0.04 eV (3%) in eight cases, harder datasets at 600 eV by up to 0.01 eV (1%) in six, and a self-consistent density by as much in five. The fine mesh's own correction can be 0.2 eV (about 10%), so the path that the coarse one chose may not be quite the lowest. The cell's size wasn't tested. Relaxation volumes come from the coarse mesh, and were up to 12% off for five interstitials, and probably about 20% for copper's vacancy, though one doubtful test gave 50%. A hop that seemed to lie well under the highest had only one single point, which can miss its top.", "doubts": ["Some of these results are doubtful; see the notes after them."], "host": {"name": "CsCl-type RuSi", "structure": "CsCl type", "space_group": "Pm-3m (221)", "r²SCAN lattice constants, Å": [2.916, 2.916, 2.916], "r²SCAN bulk modulus, under a uniform stretch with no relaxation, GPa": 280, "supercell": "108 sites, about 12 Å or more from their images", "formation energy, eV per atom": {"r²SCAN": -0.64, "r²SCAN+rVV10": -0.66, "PBEsol": -0.72, "RPBE": -0.61}, "r²SCAN mean Bader charges, e": {"Ru": -0.78, "Si": 0.78}}, "traps": "In r²SCAN, the Ru vacancy binds this guest by 4.86 eV. In r²SCAN, the Si vacancy binds this guest by 6.22 eV. With vacancies in equilibrium, r²SCAN has at most about 10^-43 of the guests as interstitials at 400 °C. So a measured diffusivity would be that much lower, unless the guest moves faster with vacancies, which wasn't calculated. Such traps lower the effective diffusivity, but not the steady permeation by interstitials.", "values": {"migration barrier in all three dimensions, eV": {"static": {"r²SCAN": 1.8, "r²SCAN+rVV10": 1.84, "PBEsol": 1.88, "RPBE": 1.71}, "with zero-point energies": {"r²SCAN": 1.8, "r²SCAN+rVV10": 1.83, "PBEsol": 1.88, "RPBE": 1.71}}, "agreement": "r²SCAN, r²SCAN+rVV10, PBEsol and RPBE put the lowest static barrier from 1.71 to 1.88 eV, a spread of 9% of r²SCAN's value.", "diffusivity": {"log₁₀ D, with D in m²/s": {"100 °C": {"r²SCAN": -32.0, "r²SCAN+rVV10": -32.5, "PBEsol": -33.1, "RPBE": -30.8}, "400 °C": {"r²SCAN": -21.1, "r²SCAN+rVV10": -21.4, "PBEsol": -21.8, "RPBE": -20.5}, "800 °C": {"r²SCAN": -16.1, "r²SCAN+rVV10": -16.3, "PBEsol": -16.5, "RPBE": -15.7}}, "activation energy at 400 °C, eV": {"r²SCAN": 1.8, "r²SCAN+rVV10": 1.84, "PBEsol": 1.88, "RPBE": 1.71}, "log₁₀ D₀ at 400 °C, with D₀ in m²/s": {"r²SCAN": -7.7, "r²SCAN+rVV10": -7.7, "PBEsol": -7.7, "RPBE": -7.7}}, "log₁₀ of the permeability, in atoms m⁻¹ s⁻¹": {"under I₂": {"100 °C": {"r²SCAN": -176.1, "r²SCAN+rVV10": -175.2, "PBEsol": -164.1, "RPBE": -162.6}, "400 °C": {"r²SCAN": -89.9, "r²SCAN+rVV10": -89.4, "PBEsol": -83.2, "RPBE": -82.4}, "800 °C": {"r²SCAN": -49.9, "r²SCAN+rVV10": -49.6, "PBEsol": -45.7, "RPBE": -45.2}}, "under HI and H₂": {"100 °C": {"r²SCAN": -177.8, "r²SCAN+rVV10": -176.7, "PBEsol": -165.8, "RPBE": -163.8}, "400 °C": {"r²SCAN": -91.1, "r²SCAN+rVV10": -90.5, "PBEsol": -84.5, "RPBE": -83.3}, "800 °C": {"r²SCAN": -50.8, "r²SCAN+rVV10": -50.4, "PBEsol": -46.6, "RPBE": -45.9}}}}, "the lowest form, in r²SCAN": {"form": "The guest is on a site of Si, 0.12 Å from its centre. An atom of Si (2.9 Å from the guest) lies off the sites, or shares one.", "guest's nearest atoms' distances, Å": {"Ru": [2.64, 2.64, 2.65, 2.65, 2.67, 2.67, 2.68, 2.68], "Si": [2.89, 2.91, 3.05, 3.06, 3.08, 3.08, 3.09]}, "guest's Bader charge, e": 0.18, "guest's Bader volume, Å³": 16.2, "quanta of the guest's vibrations, meV": [21, 22, 22], "relaxation volume, Å³": 38.4, "strain energy of the fixed cell, eV": 0.96, "atoms around the guest (x y z from it, Å)": "Ru 1.55 1.42 1.61; Ru -1.55 1.42 1.61; Ru 1.87 1.37 -1.28; Ru -1.87 1.37 -1.28; Ru 1.57 -1.63 -1.43; Ru -1.57 -1.63 -1.43; Ru -1.50 -1.58 1.56; Ru 1.50 -1.58 1.56; Si 0.00 1.43 -2.52; Si 0.00 2.91 0.06; Si 0.00 -0.07 3.05; Si 0.00 -0.67 -2.98; Si 3.07 -0.14 0.12; Si -3.07 -0.14 0.12; Si 0.00 -3.09 0.08"}, "the highest saddle for travel in all three dimensions, in r²SCAN": {"on a hop in which": "an atom of Si moves 2.27 Å and the guest moves 1.53 Å", "form": "The guest is on a site of Si, 0.48 Å from its centre. Site with no atom of its own within 0.7 Å: Si (3.3 Å from the guest). An atom of Si (2.4 Å from the guest) lies off the sites, or shares one. An atom of Si (4.0 Å from the guest) lies off the sites, or shares one.", "guest's nearest atoms' distances, Å": {"Si": [2.44, 2.73, 2.86, 3.14, 3.15, 3.15], "Ru": [2.44, 2.44, 2.59, 2.59, 2.81, 2.81]}, "guest's Bader charge, e": -0.08, "guest's Bader volume, Å³": 16.7, "quanta of the guest's vibrations, meV": [21, 27, 28], "relaxation volume, Å³": 41.1, "strain energy of the fixed cell, eV": 1.1, "atoms around the guest (x y z from it, Å)": "Si -0.99 2.23 0.00; Ru 1.29 -1.06 -1.78; Ru 1.29 -1.06 1.78; Ru -1.73 -1.10 1.58; Ru -1.73 -1.10 -1.58; Si -0.27 -2.72 0.00; Ru 1.28 1.94 -1.57; Ru 1.28 1.94 1.57; Si 2.82 0.45 0.00; Si -3.09 0.54 0.00; Si -0.22 0.43 -3.11; Si -0.22 0.43 3.11; Ru -1.81 1.82 -1.93; Ru -1.81 1.82 1.93"}, "path": {"about": "These hops can be repeated without end, with any steps between forms that differ by under 0.35 Å, which are taken to have no barrier and aren't listed. Energies here are r²SCAN's with the quicker settings, which can be 0.1 eV or more off, over form A, which is the lowest. A form with no energy wasn't fully relaxed in DFT, and its shape may be a learned potential's.", "forms": {"A": {"energy, eV": 0.0, "form": "The guest is on a site of Si, 0.12 Å from its centre. An atom of Si (2.9 Å from the guest) lies off the sites, or shares one.", "guest's nearest atoms' distances, Å": {"Ru": [2.64, 2.64, 2.65, 2.65, 2.67, 2.67, 2.68, 2.68], "Si": [2.89, 2.91, 3.05, 3.06, 3.08, 3.08, 3.09]}}, "B": {"energy, eV": null, "form": "The guest lies 1.45 Å from the nearest site, which is one of Si. Sites with no atom of their own within 0.7 Å: Si (1.4 Å from the guest), Si (1.5 Å from the guest). An atom of Si (2.3 Å from the guest) lies off the sites, or shares one. An atom of Si (2.3 Å from the guest) lies off the sites, or shares one.", "guest's nearest atoms' distances, Å": {"Si": [2.35, 2.35], "Ru": [2.46, 2.46, 2.47, 2.48]}}, "C": {"energy, eV": null, "form": "The guest is on a site of Si, 0.14 Å from its centre. Site with no atom of its own within 0.7 Å: Si (2.8 Å from the guest). An atom of Si (2.9 Å from the guest) lies off the sites, or shares one. An atom of Si (2.9 Å from the guest) lies off the sites, or shares one.", "guest's nearest atoms' distances, Å": {"Ru": [2.68, 2.68, 2.68, 2.69, 2.7, 2.7, 2.7, 2.7], "Si": [2.86, 2.87, 2.95, 2.97, 3.08, 3.08, 3.08]}}}, "hops": [{"from": "A", "to": "B", "in which": "an atom of Si moves 2.27 Å and the guest moves 1.53 Å", "top, eV": 1.82}, {"from": "B", "to": "A", "in which": "an atom of Si moves 2.27 Å and the guest moves 1.53 Å", "top, eV": 1.82}, {"from": "A", "to": "C", "top, eV": null, "note": "No saddle was shown to join these forms. The path is a learned potential's or a straight one, which DFT checked only by single points."}, {"from": "C", "to": "C", "top, eV": null, "note": "No saddle was shown to join these forms. The path is a learned potential's or a straight one, which DFT checked only by single points."}, {"from": "C", "to": "A", "top, eV": null, "note": "No saddle was shown to join these forms. The path is a learned potential's or a straight one, which DFT checked only by single points."}]}, "notes_on_the_results": {"doubts": ["The fixed cell holds 0.96 eV of strain with the lowest interstitial, and in a larger one its energy would probably be lower by half of that or more.", "The fixed cell holds 1.10 eV of strain with the highest saddle, and in a larger one its energy would probably be lower by half of that or more.", "At a limiting saddle it's mostly the host's atoms that move, so its prefactor assumes a quantum of 20 meV for them."]}, "run_times": ["a perfect crystal, relaxed in r²SCAN in VASP, 4 runs (2 atoms): 43 to 171 s each on 32 vCPUs (AMD EPYC, Intel Xeon).", "a perfect crystal, relaxed in PBEsol in VASP, 3 runs (2 atoms): 35 to 61 s each on 32 vCPUs (AMD EPYC, Intel Xeon).", "a perfect crystal, relaxed in RPBE in VASP, 3 runs (2 atoms): 33 to 104 s each on 32 vCPUs (AMD EPYC, Intel Xeon).", "a perfect crystal, relaxed in r²SCAN+rVV10 in VASP, 3 runs (2 atoms): 77 to 169 s each on 32 vCPUs (AMD EPYC, Intel Xeon).", "a reference gas, relaxed in r²SCAN in VASP, with its vibrations, 3 runs (2 atoms): 191 to 381 s each on 16 vCPUs (AMD EPYC, Intel Xeon).", "a reference gas, relaxed in PBEsol in VASP, with its vibrations, 3 runs (2 atoms): 65 to 195 s each on 16 vCPUs (AMD EPYC).", "a reference gas, relaxed in RPBE in VASP, with its vibrations, 3 runs (2 atoms): 65 to 102 s each on 16 vCPUs (AMD EPYC).", "a reference gas, relaxed in r²SCAN+rVV10 in VASP, with its vibrations, 3 runs (2 atoms): 435 to 550 s each on 16 vCPUs (AMD EPYC, Intel Xeon).", "single points in r²SCAN and r²SCAN+rVV10 in VASP, with Bader charges by critic2, and r²SCAN's levels on the fine mesh, 4 runs (108 to 109 atoms): 3,649 to 5,822 s each on 32 vCPUs (AMD EPYC).", "a PBEsol single point in VASP, on the coarse mesh, 4 runs (108 to 109 atoms): 506 to 868 s each on 16 vCPUs (AMD EPYC, Intel Xeon).", "a RPBE single point in VASP, on the coarse mesh, 4 runs (108 to 109 atoms): 667 to 1,064 s each on 16 vCPUs (AMD EPYC).", "a search for forms and paths with the learned potential PET-OMat-S 1.0, which only proposes structures (109 atoms): 610 s on 8 vCPUs (AMD EPYC).", "a search for forms and paths with the learned potential PET-MAD-S 1.6, which only proposes structures (109 atoms): 965 s on 8 vCPUs (AMD EPYC).", "the choice of the next runs, with any further paths from the learned potential PET-OMat-S 1.0, 5 runs: 3 to 26 s each on 4 vCPUs (AMD EPYC, Intel Xeon).", "a r²SCAN single point in VASP, to screen a proposed structure, 24 runs (109 atoms): 328 to 849 s each on 16 vCPUs (AMD EPYC, Intel Xeon).", "a r²SCAN relaxation in VASP, with the guest's force constants, 3 runs (109 atoms): 1,567 to 2,956 s each on 32 vCPUs (AMD EPYC, Intel Xeon).", "a r²SCAN search for a saddle in VASP, with the guest's force constants and a descent to its ends, 2 runs (109 atoms): 5,469 to 6,749 s each on 32 vCPUs (AMD EPYC, Intel Xeon).", "PBEsol single points in VASP, with and without spin, 2 runs (109 atoms): 1,150 to 2,036 s each on 16 vCPUs (AMD EPYC)."]}